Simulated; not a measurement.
{"material": "P-3m1 CaMg₂N₂(0001) on Fm-3m CaF₂(111)", "family": "junctions of semiconductors and insulators", "design": {"substrate": "CaF2", "film": "CaMg2N2", "fit": 1}, "method": "One abrupt interface between two stoichiometric slabs in vacuum, at 0 K, with the film strained to the substrate. Indices are on the axes of each space group's standard setting. Each crystal was relaxed beforehand in r²SCAN+rVV10 in VASP. The learned potential PET-MAD ranked its faces and endings, and with D3 chose the arrangement, and but for magnetic metals and some other magnets set the film's thinning and inner displacements and each slab's far face, which DFT holds as they are. r²SCAN+rVV10 in our DFT code (PAW, 480 eV, dipole correction) relaxed up to 6 Å on each side of the interface, and the same atoms of each slab alone, for up to three pairs of endings. The values are those of the pair with the highest work of separation less the cost of its two cuts, which is the potential's less what the bare slabs gain in DFT. Band edges are those of the unstrained bulk crystals in HSE06, plus any spin–orbit shift from r²SCAN in VASP, lined up by the atoms' potentials in each slab's middle, and followed to the interface along any field there.", "check_against_measurements": {"summary": "The valence offsets were compared with published measurements on 103 pairs, whatever face was measured, and the conduction offsets on 40, many of them derived from measured gaps. They were 0.91 and 0.93 eV off (root mean square). Half of the valence offsets were within 0.38 eV, but 19 missed by over 1 eV, and the worst by 3.9 eV. Sorted afterwards, those with a face that is said to be made neutral by a partly filled plane, or with a warning of a field, did no better than predicting no change, and those with a gap of over 6 eV were about 1.2 eV off. The work and the dipole are unchecked. About a fifth of the library was added after this comparison: most of its magnets, ordered alloys and semimetals, every crystal of over 24 atoms, and those with Pr, Nd or a noble gas.", "properties": {"valence offset": {"bar": "missed, with a mean error in a change of 0.92 eV, against a bar of 0.35 and 1.76 for predicting no change", "least_change_taken_as_resolved": "0.95 eV"}, "conduction offset": {"bar": "missed, with a mean error in a change of 0.70 eV, against a bar of 0.35 and 1.42 for predicting no change", "least_change_taken_as_resolved": "0.95 eV"}}}, "known_limit": "Our DFT code often warns that a k-mesh, which is shifted off Γ, lacks the crystal's symmetry. For 107 bulk crystals with that warning, the HSE06 gaps were within 0.1 eV of VASP's. Its effect on the slabs is untested.", "warnings": ["Nothing tests how far the two crystals would react in time, or whether this interface could be grown. Other faces, endings or oxygen contents can give very different values."], "caution": "Some of these results are doubtful; see the notes after them.", "substrate": {"formula": "CaF2", "space_group": "Fm-3m", "lattice_lengths_A": [5.427, 5.427, 5.427], "face": "(111)", "cells_in_the_ending": 1, "outer_planes_before_relaxing": "F, Ca at 0.8 Å, F at 1.6 Å", "on_the_relaxed_bare_face": "each element's outermost atom lies at a depth of 0.0 Å for F and 0.8 Å for Ca", "hse06_gap_eV": 9.49, "r2scan_rvv10_gap_without_spin_orbit_coupling_eV": 7.94, "spin_orbit_coupling_included": false, "bare_ionisation_energy_eV": 9.65, "bare_electron_affinity_eV": 0.16}, "film": {"formula": "CaMg2N2", "space_group": "P-3m1", "lattice_lengths_A": [3.523, 3.523, 6.041], "face": "(0001)", "cells_in_the_ending": 1, "outer_planes_before_relaxing": "Mg, N at 0.6 Å, Ca at 2.2 Å", "on_the_relaxed_bare_face": "each element's outermost atom lies at a depth of 0.0 Å for Mg, 0.6 Å for N and 2.2 Å for Ca", "note": "The lattice lengths are the unstrained crystal's, and the bare levels the strained film's.", "hse06_gap_eV": 3.31, "r2scan_rvv10_gap_without_spin_orbit_coupling_eV": 2.78, "spin_orbit_coupling_included": false, "bare_ionisation_energy_eV": 3.37, "bare_electron_affinity_eV": 0.06}, "fit": "9 cells of CaMg₂N₂(0001) on 7 of CaF₂(111), with [2-1-10] along [2-31], in 89.3 Å² and 261 atoms; the film is strained by −3.9% and −3.9% in the plane and +3.1% along its normal", "values": {"valence_offset_eV": 7.33, "conduction_offset_eV": 1.14, "work_of_separation_J_per_m2": 0.32, "shortest_distance_across_A": 2.17, "interface_dipole_eV": 1.04, "alignment": "staggered (type II), with the lower conduction edge in CaF₂ and the higher valence edge in CaMg₂N₂"}, "standard_errors": {}, "definitions": {"valence_offset_eV": "The film's valence edge less the substrate's.", "conduction_offset_eV": "The film's conduction edge less the substrate's.", "work_of_separation_J_per_m2": "The energy to part the interface into two relaxed slabs, with the film still strained.", "shortest_distance_across_A": "The shortest distance between an atom of the substrate and one of the film.", "interface_dipole_eV": "How far joining raises the film's levels against the substrate's, from where a common vacuum level puts them."}, "search": ["the learned potential PET-MAD, with D3's dispersion, relaxed 32 placings, and has a work of separation of 0.88 J/m² for this one", "CaF₂ ends, before relaxing and in one cell of its face, in F, Ca at 0.8 Å, F at 1.6 Å", "CaMg₂N₂ ends, before relaxing and in one cell of its face, in Mg, N at 0.6 Å, Ca at 2.2 Å"], "other_endings": [], "bonding": "shortest distance across 2.17 Å (Mg–F, the film's atom first); contacts within 1.17 times their covalent radii and 0.7 Å of both atoms' shortest: Mg–F 4.5 per nm² at 2.17–2.26 Å, Mg–Ca 2.2 per nm² at 3.36–3.45 Å", "structure": {"cell_A": [[-1.919, 9.97, 0.0], [-7.675, -6.647, 0.0], [0.0, 0.0, 50.4]], "symbols": "F Ca F F Ca F F Ca F F Ca F F Ca F F Ca F F Ca F F Ca F F Ca F F Ca F F Ca F F Ca F F Ca F F Ca F F Ca F F Ca F F Ca F F Ca F F Ca F F Ca F F Ca F F Ca F F Ca F F Ca F F Ca F F Ca F F Ca F F Ca F F Ca F F Ca F F Ca F F Ca F F Ca F F Ca F F Ca F F Ca F F Ca F F Ca F F Ca F F Ca F F Ca F F Ca F Mg N Ca N Mg Mg N Ca N Mg Mg N Ca N Mg Mg N Ca N Mg Mg N Ca N Mg Mg N Ca N Mg Mg N Ca N Mg Mg N Ca N Mg Mg N Ca N Mg Mg N Ca N Mg Mg N Ca N Mg Mg N Ca N Mg Mg N Ca N Mg Mg N Ca N Mg Mg N Ca N Mg Mg N Ca N Mg Mg N Ca N Mg Mg N Ca N Mg Mg N Ca N Mg Mg N Ca N Mg Mg N Ca N Mg Mg N Ca N Mg Mg N Ca N Mg Mg N Ca N Mg Mg N Ca N Mg Mg N Ca N Mg Mg N Ca N Mg", "substrate_atoms": 126, "positions_from_the_learned_potential_A": [[-5.75, -3.32, 6.92], [-3.84, -2.22, 7.73], [-5.75, -1.11, 8.52], [-3.84, -2.22, 10.06], [-5.76, -1.11, 10.84], [-5.76, -3.32, 11.63], [-5.76, -1.11, 13.2], [-5.76, -3.32, 13.99], [-3.84, -2.22, 14.77], [-5.76, -3.32, 16.34], [-3.84, -2.22, 17.12], [-5.76, -1.11, 17.9], [-3.8, -2.25, 19.55], [-5.74, -1.13, 20.2], [-5.71, -3.37, 21.12], [-5.65, -1.13, 22.58], [-5.64, -3.35, 23.41], [-3.76, -2.26, 24.38], [-7.67, 0.0, 6.92], [-5.75, 1.11, 7.73], [-7.67, 2.22, 8.52], [-5.76, 1.11, 10.06], [-7.68, 2.21, 10.84], [-7.67, -0.0, 11.63], [-7.67, 2.22, 13.2], [-7.67, -0.0, 13.99], [-5.76, 1.11, 14.77], [-7.67, -0.0, 16.34], [-5.76, 1.11, 17.12], [-7.67, 2.22, 17.9], [-5.81, 1.1, 19.55], [-7.71, 2.22, 20.23], [-7.75, -0.09, 21.17], [-7.8, 2.12, 22.77], [-7.53, -0.09, 23.41], [-5.76, 1.04, 24.3], [-3.83, 0.0, 6.92], [-1.92, 1.11, 7.73], [-3.83, 2.22, 8.52], [-1.92, 1.11, 10.06], [-3.84, 2.21, 10.84], [-3.84, -0.0, 11.63], [-3.84, 2.22, 13.2], [-3.84, -0.0, 13.99], [-1.92, 1.11, 14.77], [-3.84, -0.0, 16.34], [-1.92, 1.11, 17.12], [-3.84, 2.22, 17.9], [-1.91, 1.16, 19.55], [-3.87, 2.21, 20.2], [-3.84, 0.01, 21.01], [-3.87, 2.16, 22.56], [-3.83, 0.02, 23.31], [-1.96, 1.2, 24.33], [-5.75, 3.33, 6.92], [-3.84, 4.43, 7.73], [-5.75, 5.54, 8.52], [-3.84, 4.43, 10.06], [-5.76, 5.54, 10.84], [-5.76, 3.32, 11.63], [-5.76, 5.54, 13.2], [-5.76, 3.32, 13.99], [-3.84, 4.43, 14.77], [-5.76, 3.32, 16.34], [-3.84, 4.43, 17.12], [-5.76, 5.54, 17.9], [-3.85, 4.42, 19.52], [-5.75, 5.51, 20.23], [-5.83, 3.3, 21.12], [-5.64, 5.48, 22.75], [-5.84, 3.23, 23.4], [-3.99, 3.84, 24.53], [-9.59, 3.33, 6.92], [-7.67, 4.43, 7.73], [-7.67, -4.43, 8.52], [-7.67, 4.43, 10.06], [-7.68, -4.43, 10.84], [-1.92, 9.97, 11.63], [-7.67, -4.43, 13.2], [0.0, 0.0, 13.99], [-7.67, 4.43, 14.77], [0.0, 0.0, 16.34], [-7.67, 4.43, 17.12], [-7.67, -4.43, 17.9], [-7.68, 4.43, 19.52], [-7.66, -4.41, 20.23], [-7.66, -6.59, 21.12], [-7.69, -4.3, 22.75], [-0.06, 0.12, 23.41], [-7.7, 4.43, 24.32], [-1.91, 3.33, 6.92], [-7.67, -2.22, 7.73], [-1.91, 5.54, 8.52], [-7.67, -2.22, 10.06], [-1.92, 5.54, 10.84], [-1.92, 3.32, 11.63], [-1.92, 5.54, 13.2], [-1.92, 3.32, 13.99], [-7.67, -2.22, 14.77], [-1.92, 3.32, 16.34], [-7.67, -2.22, 17.12], [-1.92, 5.54, 17.9], [-7.66, -2.22, 19.52], [-1.92, 5.54, 20.14], [-1.93, 3.46, 21.17], [-1.92, 5.56, 23.35], [-2.04, 3.28, 23.41], [-7.14, -2.06, 24.51], [-3.83, 6.65, 6.92], [-1.92, 7.75, 7.73], [-1.91, -1.11, 8.52], [-1.92, 7.75, 10.06], [-1.92, -1.11, 10.84], [-3.84, 6.64, 11.63], [-1.92, -1.11, 13.2], [-3.84, 6.65, 13.99], [-1.92, 7.75, 14.77], [-3.84, 6.65, 16.34], [-1.92, 7.75, 17.12], [-1.92, -1.11, 17.9], [-1.92, 7.77, 19.53], [-1.91, -1.08, 20.2], [-3.73, 6.6, 21.16], [-1.97, -1.03, 22.56], [-3.84, 6.79, 23.41], [-2.44, 8.2, 24.56], [-3.27, 1.88, 43.48], [-4.55, 3.36, 42.85], [-5.18, 1.52, 41.23], [-3.27, 1.88, 39.57], [-4.55, 3.36, 39.0], [-3.27, 1.88, 37.24], [-4.55, 3.36, 36.65], [-5.19, 1.51, 35.01], [-3.27, 1.88, 33.37], [-4.55, 3.36, 32.78], [-3.27, 1.88, 31.02], [-4.55, 3.35, 30.48], [-5.18, 1.55, 28.81], [-3.3, 1.88, 27.29], [-4.46, 3.42, 26.48], [-3.91, 5.21, 43.48], [-5.19, 6.68, 42.85], [-5.82, 4.84, 41.23], [-3.91, 5.2, 39.57], [-5.19, 6.68, 39.0], [-3.91, 5.2, 37.24], [-5.19, 6.68, 36.65], [-5.83, 4.83, 35.01], [-3.91, 5.2, 33.37], [-5.19, 6.68, 32.78], [-3.92, 5.2, 31.0], [-5.2, 6.68, 30.48], [-5.84, 4.85, 28.71], [-3.94, 5.3, 27.2], [-5.27, 6.8, 26.51], [-2.63, -1.44, 43.48], [-3.91, 0.04, 42.85], [-4.54, -1.81, 41.23], [-2.63, -1.44, 39.57], [-3.91, 0.03, 39.0], [-2.63, -1.44, 37.24], [-3.91, 0.03, 36.65], [-4.55, -1.81, 35.01], [-2.63, -1.44, 33.37], [-3.91, 0.03, 32.78], [-2.64, -1.45, 31.01], [-3.91, 0.03, 30.5], [-4.59, -1.83, 28.8], [-2.62, -1.43, 27.3], [-3.92, 0.03, 26.7], [-8.39, -2.55, 43.48], [-1.99, 5.57, 42.85], [-2.62, 3.73, 41.23], [-8.39, -2.55, 39.57], [-1.99, 5.57, 39.0], [-8.39, -2.55, 37.24], [-1.99, 5.57, 36.65], [-2.63, 3.73, 35.01], [-8.39, -2.55, 33.37], [-1.99, 5.57, 32.78], [-8.39, -2.56, 31.01], [-1.99, 5.57, 30.49], [-2.64, 3.71, 28.79], [-0.79, 4.02, 27.21], [-1.99, 5.57, 26.61], [-9.03, 0.77, 43.48], [-2.63, 8.9, 42.85], [-3.26, 7.05, 41.23], [-9.03, 0.77, 39.57], [-2.63, 8.9, 39.0], [-9.03, 0.77, 37.24], [-2.63, 8.9, 36.65], [-3.27, 7.05, 35.01], [-9.03, 0.77, 33.37], [-2.63, 8.9, 32.78], [-9.03, 0.78, 31.01], [-2.63, 8.9, 30.48], [-3.29, 7.06, 28.79], [-8.94, 0.74, 27.24], [-2.62, 8.79, 26.5], [-7.75, -5.87, 43.48], [-1.35, 2.25, 42.85], [-1.98, 0.41, 41.23], [-7.75, -5.87, 39.57], [-1.35, 2.25, 39.0], [-7.75, -5.87, 37.24], [-1.35, 2.25, 36.65], [-1.99, 0.4, 35.01], [-7.75, -5.87, 33.37], [-1.35, 2.25, 32.78], [-7.74, -5.87, 31.01], [-1.35, 2.24, 30.48], [-1.97, 0.37, 28.81], [-7.73, -5.94, 27.15], [-1.4, 2.12, 26.54], [-5.83, -0.33, 43.48], [-7.11, 1.14, 42.85], [-7.74, -0.7, 41.23], [-5.83, -0.34, 39.57], [-7.11, 1.14, 39.0], [-5.83, -0.33, 37.24], [-7.11, 1.14, 36.65], [-7.75, -0.7, 35.01], [-5.83, -0.33, 33.37], [-7.11, 1.14, 32.78], [-5.83, -0.33, 31.01], [-7.11, 1.15, 30.48], [-7.74, -0.71, 28.8], [-5.84, -0.37, 27.29], [-7.0, 1.15, 26.57], [-6.47, 2.99, 43.48], [-7.75, 4.47, 42.85], [-8.38, 2.62, 41.23], [-6.47, 2.99, 39.57], [-7.75, 4.46, 39.0], [-6.47, 2.99, 37.24], [-7.75, 4.47, 36.65], [-8.39, 2.62, 35.01], [-6.47, 2.99, 33.37], [-7.75, 4.47, 32.78], [-6.48, 3.0, 31.0], [-7.75, 4.46, 30.44], [-8.38, 2.62, 28.74], [-6.41, 3.02, 27.14], [-7.74, 4.45, 26.43], [-5.19, -3.66, 43.48], [-6.47, -2.18, 42.85], [-7.1, -4.02, 41.23], [-5.19, -3.66, 39.57], [-6.47, -2.18, 39.0], [-5.19, -3.66, 37.24], [-6.47, -2.18, 36.65], [-7.11, -4.03, 35.01], [-5.19, -3.66, 33.37], [-6.47, -2.18, 32.78], [-5.2, -3.67, 31.0], [-6.47, -2.18, 30.48], [-7.12, -4.05, 28.72], [-5.25, -3.64, 27.13], [-6.57, -2.16, 26.49]], "relaxed_positions_A": [[-5.75, -3.32, 6.92], [-3.84, -2.22, 7.73], [-5.75, -1.11, 8.52], [-3.84, -2.22, 10.06], [-5.76, -1.11, 10.84], [-5.76, -3.32, 11.63], [-5.76, -1.11, 13.2], [-5.76, -3.32, 13.99], [-3.84, -2.22, 14.77], [-5.76, -3.32, 16.34], [-3.84, -2.22, 17.12], [-5.76, -1.11, 17.9], [-3.82, -2.24, 19.48], [-5.75, -1.13, 20.24], [-5.72, -3.36, 21.06], [-5.7, -1.13, 22.53], [-5.65, -3.34, 23.44], [-3.78, -2.23, 24.15], [-7.67, 0.0, 6.92], [-5.75, 1.11, 7.73], [-7.67, 2.22, 8.52], [-5.76, 1.11, 10.06], [-7.68, 2.21, 10.84], [-7.67, -0.0, 11.63], [-7.67, 2.22, 13.2], [-7.67, 0.0, 13.99], [-5.76, 1.11, 14.77], [-7.67, 0.0, 16.34], [-5.76, 1.11, 17.12], [-7.67, 2.22, 17.9], [-5.79, 1.1, 19.48], [-7.7, 2.21, 20.28], [-7.7, -0.04, 21.07], [-7.8, 2.15, 22.66], [-7.58, -0.06, 23.39], [-5.76, 1.06, 24.08], [-3.83, 0.0, 6.92], [-1.92, 1.11, 7.73], [-3.83, 2.22, 8.52], [-1.92, 1.11, 10.06], [-3.84, 2.21, 10.84], [-3.84, -0.0, 11.63], [-3.84, 2.22, 13.2], [-3.84, 0.0, 13.99], [-1.92, 1.11, 14.77], [-3.84, 0.0, 16.34], [-1.92, 1.11, 17.12], [-3.84, 2.22, 17.9], [-1.91, 1.14, 19.48], [-3.86, 2.22, 20.24], [-3.84, 0.0, 20.97], [-3.85, 2.19, 22.52], [-3.83, 0.0, 23.31], [-1.96, 1.17, 24.13], [-5.75, 3.33, 6.92], [-3.84, 4.43, 7.73], [-5.75, 5.54, 8.52], [-3.84, 4.43, 10.06], [-5.76, 5.54, 10.84], [-5.76, 3.32, 11.63], [-5.76, 5.54, 13.2], [-5.76, 3.32, 13.99], [-3.84, 4.43, 14.77], [-5.76, 3.32, 16.34], [-3.84, 4.43, 17.12], [-5.76, 5.54, 17.9], [-3.84, 4.43, 19.48], [-5.75, 5.52, 20.28], [-5.81, 3.3, 21.07], [-5.68, 5.48, 22.65], [-5.83, 3.24, 23.43], [-3.94, 4.06, 24.36], [-9.59, 3.33, 6.92], [-7.67, 4.43, 7.73], [-7.67, -4.43, 8.52], [-7.67, 4.43, 10.06], [-7.68, -4.43, 10.84], [-1.92, 9.97, 11.63], [-7.67, -4.43, 13.2], [0.0, 0.0, 13.99], [-7.67, 4.43, 14.77], [0.0, 0.0, 16.34], [-7.67, 4.43, 17.12], [-7.67, -4.43, 17.9], [-7.68, 4.43, 19.47], [-7.67, -4.41, 20.28], [-7.67, -6.6, 21.06], [-7.67, -4.32, 22.64], [-0.05, 0.1, 23.43], [-7.69, 4.43, 24.21], [-1.91, 3.33, 6.92], [-7.67, -2.22, 7.73], [-1.91, 5.54, 8.52], [-7.67, -2.22, 10.06], [-1.92, 5.54, 10.84], [-1.92, 3.32, 11.63], [-1.92, 5.54, 13.2], [-1.92, 3.32, 13.99], [-7.67, -2.22, 14.77], [-1.92, 3.32, 16.34], [-7.67, -2.22, 17.12], [-1.92, 5.54, 17.9], [-7.67, -2.22, 19.47], [-1.92, 5.54, 20.26], [-1.93, 3.38, 21.08], [-1.91, 5.56, 22.82], [-1.99, 3.31, 23.41], [-7.31, -2.11, 24.36], [-3.83, 6.65, 6.92], [-1.92, 7.75, 7.73], [-1.91, -1.11, 8.52], [-1.92, 7.75, 10.06], [-1.92, -1.11, 10.84], [-3.84, 6.64, 11.63], [-1.92, -1.11, 13.2], [-3.84, 6.65, 13.99], [-1.92, 7.75, 14.77], [-3.84, 6.65, 16.34], [-1.92, 7.75, 17.12], [-1.92, -1.11, 17.9], [-1.92, 7.76, 19.48], [-1.91, -1.09, 20.24], [-3.8, 6.63, 21.08], [-1.95, -1.07, 22.52], [-3.84, 6.72, 23.41], [-2.3, 8.08, 24.42], [-3.27, 1.88, 43.47], [-4.55, 3.36, 42.83], [-5.18, 1.51, 41.21], [-3.27, 1.88, 39.55], [-4.55, 3.36, 38.99], [-3.27, 1.88, 37.22], [-4.55, 3.36, 36.64], [-5.19, 1.51, 34.99], [-3.27, 1.88, 33.35], [-4.55, 3.36, 32.76], [-3.27, 1.87, 31.01], [-4.56, 3.35, 30.42], [-5.18, 1.55, 28.8], [-3.29, 1.89, 27.23], [-4.45, 3.43, 26.47], [-3.91, 5.2, 43.47], [-5.19, 6.68, 42.83], [-5.82, 4.84, 41.21], [-3.91, 5.2, 39.55], [-5.19, 6.68, 38.99], [-3.91, 5.2, 37.22], [-5.19, 6.68, 36.64], [-5.83, 4.83, 34.99], [-3.91, 5.2, 33.35], [-5.19, 6.68, 32.76], [-3.92, 5.2, 31.0], [-5.2, 6.68, 30.42], [-5.84, 4.84, 28.72], [-3.93, 5.29, 27.2], [-5.25, 6.76, 26.54], [-2.63, -1.44, 43.47], [-3.91, 0.03, 42.83], [-4.54, -1.81, 41.21], [-2.63, -1.45, 39.55], [-3.91, 0.03, 38.99], [-2.63, -1.44, 37.22], [-3.91, 0.03, 36.64], [-4.55, -1.81, 34.99], [-2.63, -1.44, 33.35], [-3.91, 0.03, 32.76], [-2.64, -1.45, 31.01], [-3.91, 0.03, 30.42], [-4.59, -1.82, 28.8], [-2.62, -1.43, 27.24], [-3.92, 0.04, 26.66], [-8.39, -2.55, 43.47], [-1.99, 5.57, 42.83], [-2.62, 3.73, 41.21], [-8.39, -2.55, 39.55], [-1.99, 5.57, 38.99], [-8.39, -2.55, 37.22], [-1.99, 5.57, 36.64], [-2.63, 3.73, 34.99], [-8.39, -2.55, 33.35], [-1.99, 5.57, 32.76], [-8.38, -2.56, 31.0], [-1.99, 5.57, 30.44], [-2.63, 3.71, 28.81], [-0.78, 4.03, 27.2], [-1.99, 5.57, 26.64], [-9.02, 0.77, 43.47], [-2.63, 8.9, 42.83], [-3.26, 7.05, 41.21], [-9.03, 0.77, 39.55], [-2.63, 8.89, 38.99], [-9.03, 0.77, 37.22], [-2.63, 8.9, 36.64], [-3.27, 7.05, 34.99], [-9.03, 0.77, 33.35], [-2.63, 8.89, 32.76], [-9.03, 0.78, 31.0], [-2.63, 8.9, 30.43], [-3.29, 7.06, 28.81], [-8.95, 0.74, 27.24], [-2.61, 8.78, 26.48], [-7.75, -5.87, 43.47], [-1.35, 2.25, 42.83], [-1.98, 0.41, 41.21], [-7.75, -5.88, 39.55], [-1.35, 2.25, 38.99], [-7.75, -5.87, 37.22], [-1.35, 2.25, 36.64], [-1.99, 0.4, 34.99], [-7.75, -5.88, 33.35], [-1.35, 2.25, 32.76], [-7.74, -5.87, 31.0], [-1.35, 2.24, 30.42], [-1.97, 0.37, 28.8], [-7.73, -5.95, 27.06], [-1.38, 2.15, 26.56], [-5.83, -0.34, 43.47], [-7.11, 1.14, 42.83], [-7.74, -0.7, 41.21], [-5.83, -0.34, 39.55], [-7.11, 1.14, 38.99], [-5.83, -0.34, 37.22], [-7.11, 1.14, 36.64], [-7.75, -0.71, 34.99], [-5.83, -0.34, 33.35], [-7.11, 1.14, 32.76], [-5.83, -0.33, 31.01], [-7.11, 1.15, 30.42], [-7.73, -0.71, 28.82], [-5.84, -0.36, 27.22], [-7.03, 1.15, 26.58], [-6.47, 2.99, 43.47], [-7.75, 4.46, 42.83], [-8.38, 2.62, 41.21], [-6.47, 2.99, 39.55], [-7.75, 4.46, 38.99], [-6.47, 2.99, 37.22], [-7.75, 4.46, 36.64], [-8.39, 2.62, 34.99], [-6.47, 2.99, 33.35], [-7.75, 4.46, 32.76], [-6.48, 3.0, 31.0], [-7.75, 4.46, 30.38], [-8.39, 2.63, 28.74], [-6.4, 3.03, 27.05], [-7.74, 4.46, 26.38], [-5.19, -3.66, 43.47], [-6.47, -2.18, 42.83], [-7.1, -4.03, 41.21], [-5.19, -3.66, 39.55], [-6.47, -2.18, 38.99], [-5.19, -3.66, 37.22], [-6.47, -2.18, 36.64], [-7.11, -4.03, 34.99], [-5.19, -3.66, 33.35], [-6.47, -2.18, 32.76], [-5.19, -3.67, 31.0], [-6.47, -2.19, 30.42], [-7.1, -4.04, 28.72], [-5.26, -3.64, 27.05], [-6.59, -2.15, 26.47]], "largest_force_eV_per_A": 0.06}, "notes_on_the_results": {"warnings": ["Alone, the slab of CaMg₂N₂ has states deep in its gap, as a face that isn't fully reconstructed does. Its bare levels, the dipole and the work may therefore be far from a real surface's, and so may the line-up where the crystals hardly bond."]}, "run_times": ["structure search with the learned potential PET-MAD and D3 (261 atoms): 570 s on 16 vCPUs (AMD EPYC).", "r²SCAN+rVV10 potentials and edges of a bulk crystal in our DFT code, 2 runs (3 to 5 atoms): 5 to 9 s each on 16 vCPUs (AMD EPYC, Intel Xeon).", "HSE06 band edges of a bulk crystal in our DFT code, 2 runs (3 to 5 atoms): 5 s each on 16 vCPUs (AMD EPYC, Intel Xeon).", "r²SCAN+rVV10 relaxation of a slab in our DFT code, 3 runs (126 to 261 atoms): 86 to 636 s each on 16 vCPUs (AMD EPYC).", "r²SCAN+rVV10 single point of a slab in our DFT code (261 atoms): 435 s on 60 vCPUs (AMD EPYC).", "r²SCAN+rVV10 single point of a slab in our DFT code, 2 runs (126 to 135 atoms): 147 to 192 s each on 16 vCPUs (AMD EPYC)."]}